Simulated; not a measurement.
{"series": "Paramagnetic pairs with Al on a site of Si in zircon, ZrSiO₄, at the charge +1", "what_changes": "its partner (a small v is a vacancy)", "about": "These values are gathered from the members' own records, and the series may have further members that aren't given here. A pair of members is compared in the methods that have both. The methods disagree on it if two put it in opposite orders, each by more than any stated margin, and it's otherwise too close to tell if one is within that margin. Signs are counted likewise. A percentage is null where the mean size is within the margin. Agreement between methods doesn't show that they're right.", "quantities": [{"quantity": "the principal hyperfine coupling of ¹⁷O, for the shell and along the axis where it's largest in HSE06, in MHz", "methods_and_checks": ["These are calculated by DFT in VASP, in HSE06, a dielectric-dependent PBE0, r²SCAN and PBEsol, all at HSE06's static structure, with no spin–orbit coupling. Even in the hybrids, a small isotropic part can be off by tens of per cent or more for that reason, as each record's tests on radicals show. Each cell has one k-point. For the same spin density a coupling goes as 1/S. Against measured couplings, HSE06's median error in size was 7% for nuclei other than transition-metal guests' own, which passed our check, and 39% for those, which missed it: d³ and d⁵ ions were too small, and the d⁷ and d⁸ ions of Co, Ni and Cu too large."], "members": [{"member": "F_O, S = 1/2", "note": "a small coupling of Zr is rough", "HSE06": -296.0, "DD-PBE0": -300.0, "r²SCAN": -270.0, "PBEsol": -145.0}, {"member": "H_i, S = 1/2", "note": "a small coupling of Zr is rough", "HSE06": -299.0, "DD-PBE0": -302.0, "r²SCAN": -291.0, "PBEsol": -155.0}, {"member": "P_Si, S = 1/2", "note": "a small coupling of Zr is rough", "HSE06": -299.0, "DD-PBE0": -302.0, "r²SCAN": -292.0, "PBEsol": -162.0}], "agreement": {"margin": 1.0, "all methods": {"on_each_member's_sign": {"agree": 3, "disagree": 0}, "on_each_pair's_order": {"agree": 2, "disagree": 0, "too_close_to_tell": 1}}, "DD-PBE0 against HSE06": {"on_each_member's_sign": {"agree": 3, "disagree": 0}, "on_each_pair's_order": {"agree": 2, "disagree": 0, "too_close_to_tell": 1}, "mean_difference": -3.33, "mean_absolute_difference_as_percent_of_the_mean_size": 1.1, "mean_absolute_difference_in_changes_between_members_as_percent_of_their_mean_size": 33.3}, "r²SCAN against HSE06": {"on_each_member's_sign": {"agree": 3, "disagree": 0}, "on_each_pair's_order": {"agree": 2, "disagree": 0, "too_close_to_tell": 1}, "mean_difference": 13.7, "mean_absolute_difference_as_percent_of_the_mean_size": 4.6, "mean_absolute_difference_in_changes_between_members_as_percent_of_their_mean_size": 633.3}, "PBEsol against HSE06": {"on_each_member's_sign": {"agree": 3, "disagree": 0}, "on_each_pair's_order": {"agree": 2, "disagree": 0, "too_close_to_tell": 1}, "mean_difference": 144.0, "mean_absolute_difference_as_percent_of_the_mean_size": 48.3, "mean_absolute_difference_in_changes_between_members_as_percent_of_their_mean_size": 466.7}}}, {"quantity": "the principal hyperfine coupling of ²⁹Si, for the shell and along the axis where it's largest in HSE06, in MHz", "methods_and_checks": ["These are calculated by DFT in VASP, in HSE06, a dielectric-dependent PBE0, r²SCAN and PBEsol, all at HSE06's static structure, with no spin–orbit coupling. Even in the hybrids, a small isotropic part can be off by tens of per cent or more for that reason, as each record's tests on radicals show. Each cell has one k-point. For the same spin density a coupling goes as 1/S. Against measured couplings, HSE06's median error in size was 7% for nuclei other than transition-metal guests' own, which passed our check, and 39% for those, which missed it: d³ and d⁵ ions were too small, and the d⁷ and d⁸ ions of Co, Ni and Cu too large."], "members": [{"member": "F_O, S = 1/2", "note": "a small coupling of Zr is rough", "HSE06": 2.5, "DD-PBE0": 2.38, "r²SCAN": 4.74, "PBEsol": 4.49}, {"member": "H_i, S = 1/2", "note": "a small coupling of Zr is rough", "HSE06": 2.73, "DD-PBE0": 2.64, "r²SCAN": 3.77, "PBEsol": 3.56}, {"member": "P_Si, S = 1/2", "note": "a small coupling of Zr is rough", "HSE06": 1.86, "DD-PBE0": 1.79, "r²SCAN": 3.26, "PBEsol": 3.62}], "agreement": {"margin": 1.0, "all methods": {"on_each_member's_sign": {"agree": 3, "disagree": 0}, "on_each_pair's_order": {"agree": 0, "disagree": 0, "too_close_to_tell": 3}}, "DD-PBE0 against HSE06": {"on_each_member's_sign": {"agree": 3, "disagree": 0}, "on_each_pair's_order": {"agree": 0, "disagree": 0, "too_close_to_tell": 3}, "mean_difference": -0.0933, "mean_absolute_difference_as_percent_of_the_mean_size": 3.9, "mean_absolute_difference_in_changes_between_members_as_percent_of_their_mean_size": null}, "r²SCAN against HSE06": {"on_each_member's_sign": {"agree": 3, "disagree": 0}, "on_each_pair's_order": {"agree": 0, "disagree": 0, "too_close_to_tell": 3}, "mean_difference": 1.56, "mean_absolute_difference_as_percent_of_the_mean_size": 66.0, "mean_absolute_difference_in_changes_between_members_as_percent_of_their_mean_size": null}, "PBEsol against HSE06": {"on_each_member's_sign": {"agree": 3, "disagree": 0}, "on_each_pair's_order": {"agree": 0, "disagree": 0, "too_close_to_tell": 3}, "mean_difference": 1.53, "mean_absolute_difference_as_percent_of_the_mean_size": 64.6, "mean_absolute_difference_in_changes_between_members_as_percent_of_their_mean_size": null}}}, {"quantity": "the principal hyperfine coupling of ⁹¹Zr, for the shell and along the axis where it's largest in HSE06, in MHz", "methods_and_checks": ["These are calculated by DFT in VASP, in HSE06, a dielectric-dependent PBE0, r²SCAN and PBEsol, all at HSE06's static structure, with no spin–orbit coupling. Even in the hybrids, a small isotropic part can be off by tens of per cent or more for that reason, as each record's tests on radicals show. Each cell has one k-point. For the same spin density a coupling goes as 1/S. Against measured couplings, HSE06's median error in size was 7% for nuclei other than transition-metal guests' own, which passed our check, and 39% for those, which missed it: d³ and d⁵ ions were too small, and the d⁷ and d⁸ ions of Co, Ni and Cu too large."], "members": [{"member": "F_O, S = 1/2", "note": "a small coupling of Zr is rough", "HSE06": 9.5, "DD-PBE0": 9.45, "r²SCAN": 7.4, "PBEsol": 5.45}, {"member": "H_i, S = 1/2", "note": "a small coupling of Zr is rough", "HSE06": 9.18, "DD-PBE0": 9.33, "r²SCAN": 7.88, "PBEsol": 5.83}, {"member": "P_Si, S = 1/2", "note": "a small coupling of Zr is rough", "HSE06": 9.56, "DD-PBE0": 9.53, "r²SCAN": 8.16, "PBEsol": 6.53}], "agreement": {"margin": 1.0, "all methods": {"on_each_member's_sign": {"agree": 3, "disagree": 0}, "on_each_pair's_order": {"agree": 0, "disagree": 0, "too_close_to_tell": 3}}, "DD-PBE0 against HSE06": {"on_each_member's_sign": {"agree": 3, "disagree": 0}, "on_each_pair's_order": {"agree": 0, "disagree": 0, "too_close_to_tell": 3}, "mean_difference": 0.0233, "mean_absolute_difference_as_percent_of_the_mean_size": 0.8, "mean_absolute_difference_in_changes_between_members_as_percent_of_their_mean_size": null}, "r²SCAN against HSE06": {"on_each_member's_sign": {"agree": 3, "disagree": 0}, "on_each_pair's_order": {"agree": 0, "disagree": 0, "too_close_to_tell": 3}, "mean_difference": -1.6, "mean_absolute_difference_as_percent_of_the_mean_size": 17.0, "mean_absolute_difference_in_changes_between_members_as_percent_of_their_mean_size": null}, "PBEsol against HSE06": {"on_each_member's_sign": {"agree": 3, "disagree": 0}, "on_each_pair's_order": {"agree": 0, "disagree": 0, "too_close_to_tell": 3}, "mean_difference": -3.48, "mean_absolute_difference_as_percent_of_the_mean_size": 36.9, "mean_absolute_difference_in_changes_between_members_as_percent_of_their_mean_size": null}}}]}